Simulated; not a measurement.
{"formula": "Mg3Cu2Zn", "space_group": "P4/mmm", "property": "plasma frequency and Fermi velocity", "method": {"name": "r²SCAN", "program": "The DFT code and BoltzTraP2 26.3.1", "known_error": "In our tests on 28 metals, its plasma frequencies missed the measured ones by 13% in the median and were mostly too high, most of all in the magnets Fe and FeSn, at 1.7 and 2.6 times the measured."}, "notes": ["BoltzTraP2 interpolated the bands from 510 irreducible k-points. The sums over the Fermi surface are at 300 K, without spin–orbit coupling. The plasma frequency is Drude's, unscreened. All electrons are taken to have one mean free path λ, which isn't calculated. Correlations that make electrons heavier are left out."], "structure": {"cell": {"a": 3.15, "c": 9.587}, "sites": [["Mg", "1a", 0, 0, 0], ["Mg", "2g", 0, 0, 0.3206], ["Cu", "2h", 0.5, 0.5, 0.1595], ["Zn", "1d", 0.5, 0.5, 0.5]], "relaxed_in": "r²SCAN", "starting_structure": "a guess, made by putting other elements into a known structure and scaling its cell"}, "values": {"plasma_frequency_eV": 8.0, "rms_fermi_velocity_1e5_m_per_s": 11.8, "resistivity_times_mean_free_path_1e-16_ohm_m2": 9.57, "lowest_plasma_frequency_eV": 7.87, "highest_plasma_frequency_eV": 8.06, "resistivity_times_mean_free_path_along_best_axis_1e-16_ohm_m2": 9.38, "resistivity_times_mean_free_path_along_worst_axis_1e-16_ohm_m2": 9.97}, "ground_state": {"method": "r²SCAN", "program": "dft", "energy_above_hull_meV_per_atom": 82, "magnetic_order": "none"}, "notes_on_the_results": {"notes": ["The plasma frequency is 8.06 eV in the ab plane and 7.87 along c, with a root mean square of 8.00. On their own k-mesh, these sums have 0.28 states per eV and atom at the Fermi level.", "The resistivity times λ is 9.38 × 10⁻¹⁶ Ω m² in the ab plane and 9.97 along c, with a harmonic mean of 9.57."]}, "run_times": {"this_property": ["r²SCAN single point with band energies, 4 runs (6 atoms, 486 k-points): from 12 s (bands at 84 k-points) to 22 s (bands at 320 k-points) on 4 vCPUs (AMD EPYC), summing to 65 s.", "r²SCAN single point with band energies (6 atoms, 486 k-points, bands at 510 k-points): 9 s on 16 vCPUs (AMD EPYC).", "BoltzTraP2, band interpolation and Boltzmann transport, 3 runs (6 atoms, 4 bands): from 12 s (84 irreducible k-points) to 14 s (510 irreducible k-points) on 4 vCPUs (AMD EPYC), summing to 38 s.", "Together these used 9.3 vCPU-minutes."]}}